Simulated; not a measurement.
{"formula": "BaRh4S8", "space_group": "C2/m", "property": "orbital make-up of the electronic states", "method": {"name": "r²SCAN, with Löwdin's projections of the states", "program": "our DFT code", "known_error": "In our tests on 61 crystals, our DFT code and VASP agreed within 0.05 eV on a centre and 1 point on a share nine times in ten, but another choice of orbitals often changes a share by 10 to 60% of itself, and typically moves a centre by 0.1 eV, or by 0.3 for an early metal's d and 0.7 for a metal's p."}, "notes": ["Our DFT code projects the states on free atoms' orbitals, made orthogonal by Löwdin's method, and our own script averages over energy, so counts and shares are approximate.", "A shell's centre is the mean energy of the middle 80% of its filled states, over all its element's atoms, and its marks are the means around their 10% and 90% points. Its count includes its share of the bonds, so a formally empty shell has one too.", "Energies are from the valence-band top, and states are counted down to −12 eV, or −17 for Ba 5p and S 3p. A shell may have gaps between its marks, so its centre is a mean and needn't be a level. Weight in a distant band can pull a mark far out, and the centre too.", "The shares of the highest filled and the lowest empty state are means over any states that are degenerate with them. Those within 0.3 eV can differ, since a flatter band nearby can outweigh that state.", "The rest of the states lies in shells that aren't named, such as most elements' outer s, or in no orbital, as between the atoms. Most metals' empty p shells aren't projected on, so their neighbours' counts and shares take in part of that weight.", "The empty d shell of Ba is projected on for the shares, and not for the counts.", "The d shell of Ba is wide enough to take in part of the neighbours' states, so its weight in the filled states can be too high.", "These states are calculated without spin–orbit coupling, which would split Ba 5p."], "structure": {"cell": {"a": 15.266, "b": 3.617, "c": 10.993, "beta": 128.45}, "sites": [["Ba", "2a", 0, 0, 0], ["Rh", "4i", 0.1315, 0, 0.4636], ["Rh", "4i", 0.3361, 0, 0.1803], ["S", "4i", 0.0475, 0, 0.7627], ["S", "4i", 0.2963, 0, 0.9303], ["S", "4i", 0.3343, 0, 0.6518], ["S", "4i", 0.3998, 0, 0.4323]], "relaxed_in": "r²SCAN", "starting_structure": "a guess, made by putting other elements into another crystal's structure, and relaxing or resizing it with learned potentials"}, "values": {"filled_shells": {"Ba 5p": {"electrons_per_atom": 6.0, "centre_eV": -13.08, "lower_mark_eV": -14.1, "upper_mark_eV": -12.3}, "Rh 4d": {"electrons_per_atom": 7.8, "centre_eV": -2.79, "lower_mark_eV": -5.5, "upper_mark_eV": -0.8}, "S 3p": {"electrons_per_atom": 4.5, "centre_eV": -3.55, "lower_mark_eV": -6.1, "upper_mark_eV": -0.8}}, "shares_within_0.3_eV_of_the_valence_band_top_percent": {"S 3p": 59, "Rh 4d": 37, "Ba 5d": 1, "the rest": 4}, "shares_within_0.3_eV_of_the_conduction_band_bottom_percent": {"S 3p": 46, "Rh 4d": 39, "Ba 5d": 2, "the rest": 13}, "shares_of_the_highest_filled_state_percent": {"S 3p": 66, "Rh 4d": 31, "the rest": 4}, "shares_of_the_lowest_empty_state_percent": {"Rh 4d": 45, "S 3p": 37, "Ba 5d": 3, "the rest": 14}}, "ground_state": {"method": "r²SCAN", "program": "our DFT code", "energy_above_hull_meV_per_atom": 0, "magnetic_order": "none"}, "notes_on_the_results": {"notes": ["The highest energy at which Ba 5p holds most of the states is −14.28 eV, with no empty range between that and the next filled states.", "The remaining notes are on the crystal's structure and ground state.", "At its size, the gap in r²SCAN is typically 20 to 40% too narrow, by our tests, and can be under half the real one."]}, "run_times": {"this_property": ["Our DFT code, r²SCAN single point with density of states, 2 runs (13 atoms, 7×7×7 k-mesh, 16×16×16 k-mesh for the density of states): 1.8 to 2.0 min each on 16 vCPUs (AMD EPYC).", "Of these, the runs added for the analysis of the shells (methods run: r²SCAN) used 33 vCPU-minutes.", "Of these, the runs added for the analysis of the band edges (methods run: r²SCAN) used 28 vCPU-minutes.", "A calculation may also rest on runs that weren't added for it."]}}